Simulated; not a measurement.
{"series": "The clean faces of Al3Ti in I4/mmm (139)", "what_changes": "the face and its ending", "about": "These values are gathered from the members' own records, and the series may have further members that aren't given here. A pair of members is compared in the methods that have both. The methods disagree on it if two put it in opposite orders, each by more than any stated margin, and it's otherwise too close to tell if one is within that margin. Signs are counted likewise. A percentage is null where the mean size is within the margin. Agreement between methods doesn't show that they're right.", "quantities": [{"quantity": "the surface energy, in J/m²", "methods_and_checks": ["Plane-wave PAW DFT, with no Hubbard U or spin–orbit coupling. rev-vdW-DF2 made the structures, and the other functionals are single points on those. Each energy had a search for lower electronic states, and is extrapolated to no smearing. optB88-vdW is close kin to rev-vdW-DF2, so their agreement shows little, and RPBE has no dispersion, which leaves layered and molecular crystals strained or unbound. Each slab is at least 12 Å thick, with the same ending on both sides and its middle held, and was shaken and relaxed in the face's smallest cell, so no larger reconstruction was searched. optB88-vdW and RPBE have spin on a slab only where rev-vdW-DF2 found a moment. Only up to nine faces with the smallest cells were tried, and none whose two sides can't be alike. Surface energies are at the middle of the range of chemical potentials, whose limits are where the film lies beside its neighbours among the solids that were calculated, by each functional's static energies. The indices are those of a cell with sides of 3.833, 3.833 and 8.610 Å. These surface energies and work functions haven't been checked against measurements."], "members": [{"member": "(110), ending 2, whose outer planes as cut, with their depths in Å, are Al2 0.0; AlTi 1.4; Al2 2.7; AlTi 4.1", "rev-vdW-DF2": 1.44, "r²SCAN+rVV10": 1.59, "optB88-vdW": 1.31, "RPBE": 1.2}, {"member": "(001), ending 2, whose outer planes as cut, with their depths in Å, are Al2 0.0; AlTi 2.2; Al2 4.3; AlTi 6.5", "rev-vdW-DF2": 1.5, "r²SCAN+rVV10": 1.65, "optB88-vdW": 1.38, "RPBE": 1.34}, {"member": "(103), ending 4, whose outer planes as cut, with their depths in Å, are Al 0.0; Al 0.6; Al 1.1; Ti 1.7", "rev-vdW-DF2": 1.65, "r²SCAN+rVV10": 1.82, "optB88-vdW": 1.51, "RPBE": 1.46}, {"member": "(112), whose outer planes as cut, with their depths in Å, are Al3Ti 0.0; Al3Ti 2.3; Al3Ti 4.6; Al3Ti 6.9", "rev-vdW-DF2": 1.67, "r²SCAN+rVV10": 1.8, "optB88-vdW": 1.56, "RPBE": 1.38}, {"member": "(101), ending 1, whose outer planes as cut, with their depths in Å, are Al 0.0; Al 0.9; Ti 1.8; Al 2.6", "rev-vdW-DF2": 1.7, "r²SCAN+rVV10": 1.88, "optB88-vdW": 1.57, "RPBE": 1.48}, {"member": "(211), ending 4, whose outer planes as cut, with their depths in Å, are Al 0.0; Al 0.4; Al 0.8; Ti 1.3", "rev-vdW-DF2": 1.71, "r²SCAN+rVV10": 1.89, "optB88-vdW": 1.57, "RPBE": 1.48}, {"member": "(213), ending 1, whose outer planes as cut, with their depths in Å, are Al 0.0; Al 0.4; Ti 0.7; Al 1.1", "rev-vdW-DF2": 1.74, "r²SCAN+rVV10": 1.89, "optB88-vdW": 1.61, "RPBE": 1.48}, {"member": "(213), ending 4, whose outer planes as cut, with their depths in Å, are Al 0.0; Al 0.4; Al 0.7; Ti 1.1", "rev-vdW-DF2": 1.76, "r²SCAN+rVV10": 1.93, "optB88-vdW": 1.63, "RPBE": 1.51}, {"member": "(101), ending 4, whose outer planes as cut, with their depths in Å, are Al 0.0; Al 0.9; Al 1.8; Ti 2.6", "rev-vdW-DF2": 1.79, "r²SCAN+rVV10": 2.02, "optB88-vdW": 1.65, "RPBE": 1.6}, {"member": "(103), ending 1, whose outer planes as cut, with their depths in Å, are Al 0.0; Al 0.6; Ti 1.1; Al 1.7", "rev-vdW-DF2": 1.86, "r²SCAN+rVV10": 2.05, "optB88-vdW": 1.72, "RPBE": 1.62}, {"member": "(100), whose outer planes as cut, with their depths in Å, are Al3Ti 0.0; Al3Ti 1.9; Al3Ti 3.8; Al3Ti 5.8", "rev-vdW-DF2": 1.95, "r²SCAN+rVV10": 2.14, "optB88-vdW": 1.84, "RPBE": 1.67}, {"member": "(213), ending 2, whose outer planes as cut, with their depths in Å, are Al 0.0; Ti 0.4; Al 0.7; Al 1.1", "rev-vdW-DF2": 2.0, "r²SCAN+rVV10": 2.15, "optB88-vdW": 1.87, "RPBE": 1.71}, {"member": "(211), ending 1, whose outer planes as cut, with their depths in Å, are Al 0.0; Al 0.4; Ti 0.8; Al 1.3", "note": "Its atoms moved far, so it's no longer the ending that was cut.", "rev-vdW-DF2": 2.01, "r²SCAN+rVV10": 2.2, "optB88-vdW": 1.86, "RPBE": 1.74}, {"member": "(211), ending 2, whose outer planes as cut, with their depths in Å, are Al 0.0; Ti 0.4; Al 0.8; Al 1.3", "rev-vdW-DF2": 2.06, "r²SCAN+rVV10": 2.2, "optB88-vdW": 1.93, "RPBE": 1.76}, {"member": "(102), whose outer planes as cut, with their depths in Å, are Al3Ti 0.0; Al3Ti 1.4; Al3Ti 2.9; Al3Ti 4.3", "rev-vdW-DF2": 2.07, "r²SCAN+rVV10": 2.22, "optB88-vdW": 1.94, "RPBE": 1.8}, {"member": "(213), ending 3, whose outer planes as cut, with their depths in Å, are Ti 0.0; Al 0.4; Al 0.7; Al 1.1", "rev-vdW-DF2": 2.25, "r²SCAN+rVV10": 2.39, "optB88-vdW": 2.13, "RPBE": 1.91}, {"member": "(101), ending 2, whose outer planes as cut, with their depths in Å, are Al 0.0; Ti 0.9; Al 1.8; Al 2.6", "rev-vdW-DF2": 2.27, "r²SCAN+rVV10": 2.45, "optB88-vdW": 2.14, "RPBE": 1.98}, {"member": "(211), ending 3, whose outer planes as cut, with their depths in Å, are Ti 0.0; Al 0.4; Al 0.8; Al 1.3", "rev-vdW-DF2": 2.32, "r²SCAN+rVV10": 2.47, "optB88-vdW": 2.19, "RPBE": 1.99}, {"member": "(103), ending 2, whose outer planes as cut, with their depths in Å, are Al 0.0; Ti 0.6; Al 1.1; Al 1.7", "rev-vdW-DF2": 2.35, "r²SCAN+rVV10": 2.54, "optB88-vdW": 2.23, "RPBE": 2.06}, {"member": "(001), ending 1, whose outer planes as cut, with their depths in Å, are AlTi 0.0; Al2 2.2; AlTi 4.3; Al2 6.5", "rev-vdW-DF2": 2.4, "r²SCAN+rVV10": 2.54, "optB88-vdW": 2.3, "RPBE": 2.07}, {"member": "(110), ending 1, whose outer planes as cut, with their depths in Å, are AlTi 0.0; Al2 1.4; AlTi 2.7; Al2 4.1", "rev-vdW-DF2": 2.44, "r²SCAN+rVV10": 2.63, "optB88-vdW": 2.32, "RPBE": 2.12}, {"member": "(103), ending 3, whose outer planes as cut, with their depths in Å, are Ti 0.0; Al 0.6; Al 1.1; Al 1.7", "rev-vdW-DF2": 2.63, "r²SCAN+rVV10": 2.76, "optB88-vdW": 2.5, "RPBE": 2.3}, {"member": "(101), ending 3, whose outer planes as cut, with their depths in Å, are Ti 0.0; Al 0.9; Al 1.8; Al 2.6", "rev-vdW-DF2": 2.81, "r²SCAN+rVV10": 2.97, "optB88-vdW": 2.7, "RPBE": 2.45}], "agreement": {"margin": 0.03, "all methods": {"on_each_member's_sign": {"agree": 23, "disagree": 0}, "on_each_pair's_order": {"agree": 228, "disagree": 1, "too_close_to_tell": 24}}, "r²SCAN+rVV10 against rev-vdW-DF2": {"on_each_member's_sign": {"agree": 23, "disagree": 0}, "on_each_pair's_order": {"agree": 236, "disagree": 0, "too_close_to_tell": 17}, "mean_difference": 0.165, "mean_absolute_difference_as_percent_of_the_mean_size": 8.2, "mean_absolute_difference_in_changes_between_members_as_percent_of_their_mean_size": 6.7}, "optB88-vdW against rev-vdW-DF2": {"on_each_member's_sign": {"agree": 23, "disagree": 0}, "on_each_pair's_order": {"agree": 239, "disagree": 0, "too_close_to_tell": 14}, "mean_difference": -0.127, "mean_absolute_difference_as_percent_of_the_mean_size": 6.3, "mean_absolute_difference_in_changes_between_members_as_percent_of_their_mean_size": 3.1}, "RPBE against rev-vdW-DF2": {"on_each_member's_sign": {"agree": 23, "disagree": 0}, "on_each_pair's_order": {"agree": 233, "disagree": 0, "too_close_to_tell": 20}, "mean_difference": -0.273, "mean_absolute_difference_as_percent_of_the_mean_size": 13.5, "mean_absolute_difference_in_changes_between_members_as_percent_of_their_mean_size": 14.3}}}]}